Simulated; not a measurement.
{"series": "Wet etching by water, helped by NH₃, with 3 further water molecules: Ge(SiH₃)–SiH₃, with H or OH on the centre", "what_changes": "the number of OH groups on the centre", "about": "These values are gathered from the members' own records, and the series may have further members that aren't given here. A pair of members is compared in the methods that have both. The methods disagree on it if two put it in opposite orders, each by more than any stated margin, and it's otherwise too close to tell if one is within that margin. Signs are counted likewise. A percentage is null where the mean size is within the margin. Agreement between methods doesn't show that they're right.", "quantities": [{"quantity": "the free-energy barrier at 25 °C, in kJ/mol, as the largest rise from the separate reactants, their complex or an intermediate", "methods_and_checks": ["Each cluster is a free molecule, whose name gives the bond that breaks after a dash, or as atoms 1 and 2 of its SMILES, and one step's rate isn't a film's etch rate. The functionals' values are def2-TZVPD single points by PySCF 2.15.1, in SMD water unless another continuum is named, on B3LYP-D4's structures, which a learned potential proposed, and with B3LYP-D4's vibrations. Any CCSD(T) is Psi4 1.11's DLPNO, with MP2's correction to the basis limit and ωB97M-V's solvation. The separate reactants are the cluster alone, and the etchant with its waters, each at 1 mol/L but for water, which is pure. Every method's barrier is along the path whose top is the lowest found by ωB97M-V, though it may start from a minimum beside that path, and every method's highest free energy is on that same path, which needn't be the lowest by the other methods. These calculations missed their check against measurements. ωB97M-V's barriers are 13 kJ/mol (17%) off on average for molecules in water, and order 49 of 53 clearly different pairs rightly, but its differences are about as far off as the measured ones are large. Against films' etch rates it's 27 kJ/mol (30%) off for Si, Ge and their compounds, and 44 (54%) too low for metals' oxides. It orders only 24 of 35 clear pairs of films rightly, and wrongly makes nitride faster than silica in dilute HF, and Ge slower than Si in H₂O₂.", "Water's own path also runs in such a bath, so a barrier above water's doesn't mean that this etchant slows the step."], "members": [{"member": "GeH₂(SiH₃)–SiH₃", "note": "Direct.", "ωB97M-V": 154.0, "PBE0-D3(BJ)": 150.2, "r²SCAN-D4": 152.0, "LC-ωPBE-D3(BJ)": 160.0, "ωB97M-V in C-PCM": 160.3}, {"member": "GeH(SiH₃)(OH)–SiH₃", "note": "Associative.", "ωB97M-V": 124.5, "PBE0-D3(BJ)": 119.3, "r²SCAN-D4": 119.2, "LC-ωPBE-D3(BJ)": 132.1, "ωB97M-V in C-PCM": 127.6}, {"member": "Ge(SiH₃)(OH)₂–SiH₃", "note": "Associative. Its record lists a doubt.", "ωB97M-V": 111.4, "PBE0-D3(BJ)": 103.3, "r²SCAN-D4": 100.9, "LC-ωPBE-D3(BJ)": 117.7, "ωB97M-V in C-PCM": 110.4}], "agreement": {"margin": 4.0, "all methods": {"on_each_member's_sign": {"agree": 3, "disagree": 0}, "on_each_pair's_order": {"agree": 3, "disagree": 0}}, "PBE0-D3(BJ) against ωB97M-V": {"on_each_member's_sign": {"agree": 3, "disagree": 0}, "on_each_pair's_order": {"agree": 3, "disagree": 0}, "mean_difference": -5.7, "mean_absolute_difference_as_percent_of_the_mean_size": 4.4, "mean_absolute_difference_in_changes_between_members_as_percent_of_their_mean_size": 10.1}, "r²SCAN-D4 against ωB97M-V": {"on_each_member's_sign": {"agree": 3, "disagree": 0}, "on_each_pair's_order": {"agree": 3, "disagree": 0}, "mean_difference": -5.93, "mean_absolute_difference_as_percent_of_the_mean_size": 4.6, "mean_absolute_difference_in_changes_between_members_as_percent_of_their_mean_size": 20.0}, "LC-ωPBE-D3(BJ) against ωB97M-V": {"on_each_member's_sign": {"agree": 3, "disagree": 0}, "on_each_pair's_order": {"agree": 3, "disagree": 0}, "mean_difference": 6.63, "mean_absolute_difference_as_percent_of_the_mean_size": 5.1, "mean_absolute_difference_in_changes_between_members_as_percent_of_their_mean_size": 3.8}, "ωB97M-V in C-PCM against ωB97M-V": {"on_each_member's_sign": {"agree": 3, "disagree": 0}, "on_each_pair's_order": {"agree": 3, "disagree": 0}, "mean_difference": 2.8, "mean_absolute_difference_as_percent_of_the_mean_size": 2.7, "mean_absolute_difference_in_changes_between_members_as_percent_of_their_mean_size": 17.1}}}, {"quantity": "the path's highest free energy above the separate reactants at 25 °C, in kJ/mol", "methods_and_checks": ["Each cluster is a free molecule, whose name gives the bond that breaks after a dash, or as atoms 1 and 2 of its SMILES, and one step's rate isn't a film's etch rate. The functionals' values are def2-TZVPD single points by PySCF 2.15.1, in SMD water unless another continuum is named, on B3LYP-D4's structures, which a learned potential proposed, and with B3LYP-D4's vibrations. Any CCSD(T) is Psi4 1.11's DLPNO, with MP2's correction to the basis limit and ωB97M-V's solvation. The separate reactants are the cluster alone, and the etchant with its waters, each at 1 mol/L but for water, which is pure. Every method's barrier is along the path whose top is the lowest found by ωB97M-V, though it may start from a minimum beside that path, and every method's highest free energy is on that same path, which needn't be the lowest by the other methods. These calculations missed their check against measurements. ωB97M-V's barriers are 13 kJ/mol (17%) off on average for molecules in water, and order 49 of 53 clearly different pairs rightly, but its differences are about as far off as the measured ones are large. Against films' etch rates it's 27 kJ/mol (30%) off for Si, Ge and their compounds, and 44 (54%) too low for metals' oxides. It orders only 24 of 35 clear pairs of films rightly, and wrongly makes nitride faster than silica in dilute HF, and Ge slower than Si in H₂O₂.", "Water's own path also runs in such a bath, so a barrier above water's doesn't mean that this etchant slows the step."], "members": [{"member": "GeH₂(SiH₃)–SiH₃", "ωB97M-V": 154.0, "PBE0-D3(BJ)": 150.2, "r²SCAN-D4": 152.0, "LC-ωPBE-D3(BJ)": 160.0, "ωB97M-V in C-PCM": 160.3}, {"member": "GeH(SiH₃)(OH)–SiH₃", "ωB97M-V": 124.5, "PBE0-D3(BJ)": 119.3, "r²SCAN-D4": 119.2, "LC-ωPBE-D3(BJ)": 132.1, "ωB97M-V in C-PCM": 127.6}, {"member": "Ge(SiH₃)(OH)₂–SiH₃", "ωB97M-V": 111.4, "PBE0-D3(BJ)": 103.3, "r²SCAN-D4": 100.9, "LC-ωPBE-D3(BJ)": 117.7, "ωB97M-V in C-PCM": 110.4}], "agreement": {"margin": 4.0, "all methods": {"on_each_member's_sign": {"agree": 3, "disagree": 0}, "on_each_pair's_order": {"agree": 3, "disagree": 0}}, "PBE0-D3(BJ) against ωB97M-V": {"on_each_member's_sign": {"agree": 3, "disagree": 0}, "on_each_pair's_order": {"agree": 3, "disagree": 0}, "mean_difference": -5.7, "mean_absolute_difference_as_percent_of_the_mean_size": 4.4, "mean_absolute_difference_in_changes_between_members_as_percent_of_their_mean_size": 10.1}, "r²SCAN-D4 against ωB97M-V": {"on_each_member's_sign": {"agree": 3, "disagree": 0}, "on_each_pair's_order": {"agree": 3, "disagree": 0}, "mean_difference": -5.93, "mean_absolute_difference_as_percent_of_the_mean_size": 4.6, "mean_absolute_difference_in_changes_between_members_as_percent_of_their_mean_size": 20.0}, "LC-ωPBE-D3(BJ) against ωB97M-V": {"on_each_member's_sign": {"agree": 3, "disagree": 0}, "on_each_pair's_order": {"agree": 3, "disagree": 0}, "mean_difference": 6.63, "mean_absolute_difference_as_percent_of_the_mean_size": 5.1, "mean_absolute_difference_in_changes_between_members_as_percent_of_their_mean_size": 3.8}, "ωB97M-V in C-PCM against ωB97M-V": {"on_each_member's_sign": {"agree": 3, "disagree": 0}, "on_each_pair's_order": {"agree": 3, "disagree": 0}, "mean_difference": 2.8, "mean_absolute_difference_as_percent_of_the_mean_size": 2.7, "mean_absolute_difference_in_changes_between_members_as_percent_of_their_mean_size": 17.1}}}]}